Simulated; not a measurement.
{"series": "Diffusion of Ti along the Σ19 (331)[1-10] symmetric tilt boundary of metals", "what_changes": "the host", "about": "These values are gathered from the members' own records, and the series may have further members that aren't given here. A pair of members is compared in the methods that have both. The methods disagree on it if two put it in opposite orders, each by more than any stated margin, and it's otherwise too close to tell if one is within that margin. Signs are counted likewise. A percentage is null where the mean size is within the margin. Agreement between methods doesn't show that they're right.", "quantities": [{"quantity": "activation energy in the easiest direction, in eV", "methods_and_checks": ["r²SCAN forms and saddles in the DFT code, from a learned potential's search, with the other methods as single points on those structures, scaled to their own lattices. They're at 0 K, with one defect in a small periodic cell. Each activation energy counts from the lowest state in its own cell, so a boundary that binds the mover can have a higher one than the crystal and still carry more. H, B, C, N and O were made to travel only as interstitials. This sort missed its lab check, of activation energies in metals. Differences between guests in one metal were off by 0.41 eV, or 148% of their measured size. Differences between metals' self-diffusion were off by 0.50 eV, or 54% of their measured size. Most guests' measurements are of the triple product, which includes segregation, and were compared with the route's top over the guest in the perfect crystal. The median of three of our higher-energy boundaries stood for a polycrystal. Each was taken in its easiest direction, though a real polycrystal needs the harder ones too."], "members": [{"member": "Al (fcc)", "r²SCAN": 1.39, "PBEsol": 1.15, "RPBE": 1.11}, {"member": "Cu (fcc)", "note": "For Ti in place of Cu, with one Cu vacancy, at the boundary: in this narrow cell it can travel through its periodic image, by a closed row of displaced atoms or by leaving a part of itself behind, which is no lone defect's route. Such forms, and the hops whose proposed paths do so, were set aside. For Ti as an interstitial, or on a site beside an interstitial Cu atom, at the boundary: in this narrow cell it can travel through its periodic image, by a closed row of displaced atoms or by leaving a part of itself behind, which is no lone defect's route. Such forms, and the hops whose proposed paths do so, were set aside. ", "r²SCAN": 1.27, "PBEsol": 1.33, "RPBE": 1.11}], "agreement": {"margin": 0.05, "all methods": {"on_each_member's_sign": {"agree": 2, "disagree": 0}, "on_each_pair's_order": {"agree": 0, "disagree": 1}}, "PBEsol against r²SCAN": {"on_each_member's_sign": {"agree": 2, "disagree": 0}, "on_each_pair's_order": {"agree": 0, "disagree": 1}, "mean_difference": -0.09, "mean_absolute_difference_as_percent_of_the_mean_size": 11.3, "mean_absolute_difference_in_changes_between_members_as_percent_of_their_mean_size": 250.0}, "RPBE against r²SCAN": {"on_each_member's_sign": {"agree": 2, "disagree": 0}, "on_each_pair's_order": {"agree": 0, "disagree": 0, "too_close_to_tell": 1}, "mean_difference": -0.22, "mean_absolute_difference_as_percent_of_the_mean_size": 16.5, "mean_absolute_difference_in_changes_between_members_as_percent_of_their_mean_size": 100.0}}}, {"quantity": "segregation energy of the lowest state, in eV (negative where it's bound)", "methods_and_checks": [{"for": ["Al (fcc)"], "about": "r²SCAN forms and saddles in the DFT code, from a learned potential's search, with the other methods as single points on those structures, scaled to their own lattices. They're at 0 K, with one defect in a small periodic cell. Each activation energy counts from the lowest state in its own cell, so a boundary that binds the mover can have a higher one than the crystal and still carry more. H, B, C, N and O were made to travel only as interstitials. This sort missed its lab check, of activation energies in metals. Differences between guests in one metal were off by 0.41 eV, or 148% of their measured size. Differences between metals' self-diffusion were off by 0.50 eV, or 54% of their measured size. Most guests' measurements are of the triple product, which includes segregation, and were compared with the route's top over the guest in the perfect crystal. The median of three of our higher-energy boundaries stood for a polycrystal. Each was taken in its easiest direction, though a real polycrystal needs the harder ones too. The perfect crystal's energy, from which a segregation energy counts, is corrected to a cell of 256 sites, by r²SCAN's change there, in every method. Ti in Al still feels its images in these cells. "}, {"for": ["Cu (fcc)"], "about": "r²SCAN forms and saddles in the DFT code, from a learned potential's search, with the other methods as single points on those structures, scaled to their own lattices. They're at 0 K, with one defect in a small periodic cell. Each activation energy counts from the lowest state in its own cell, so a boundary that binds the mover can have a higher one than the crystal and still carry more. H, B, C, N and O were made to travel only as interstitials. This sort missed its lab check, of activation energies in metals. Differences between guests in one metal were off by 0.41 eV, or 148% of their measured size. Differences between metals' self-diffusion were off by 0.50 eV, or 54% of their measured size. Most guests' measurements are of the triple product, which includes segregation, and were compared with the route's top over the guest in the perfect crystal. The median of three of our higher-energy boundaries stood for a polycrystal. Each was taken in its easiest direction, though a real polycrystal needs the harder ones too."}], "members": [{"member": "Al (fcc)", "r²SCAN": -0.08, "PBEsol": -0.03, "RPBE": -0.03}, {"member": "Cu (fcc)", "note": "For Ti in place of Cu, with one Cu vacancy, at the boundary: in this narrow cell it can travel through its periodic image, by a closed row of displaced atoms or by leaving a part of itself behind, which is no lone defect's route. Such forms, and the hops whose proposed paths do so, were set aside. For Ti as an interstitial, or on a site beside an interstitial Cu atom, at the boundary: in this narrow cell it can travel through its periodic image, by a closed row of displaced atoms or by leaving a part of itself behind, which is no lone defect's route. Such forms, and the hops whose proposed paths do so, were set aside. ", "r²SCAN": -0.36, "PBEsol": -0.36, "RPBE": -0.29}], "agreement": {"margin": 0.05, "all methods": {"on_each_member's_sign": {"agree": 1, "disagree": 0, "too_close_to_tell": 1}, "on_each_pair's_order": {"agree": 1, "disagree": 0}}, "PBEsol against r²SCAN": {"on_each_member's_sign": {"agree": 1, "disagree": 0, "too_close_to_tell": 1}, "on_each_pair's_order": {"agree": 1, "disagree": 0}, "mean_difference": 0.025, "mean_absolute_difference_as_percent_of_the_mean_size": 11.4, "mean_absolute_difference_in_changes_between_members_as_percent_of_their_mean_size": 17.9}, "RPBE against r²SCAN": {"on_each_member's_sign": {"agree": 1, "disagree": 0, "too_close_to_tell": 1}, "on_each_pair's_order": {"agree": 1, "disagree": 0}, "mean_difference": 0.06, "mean_absolute_difference_as_percent_of_the_mean_size": 27.3, "mean_absolute_difference_in_changes_between_members_as_percent_of_their_mean_size": 7.1}}}, {"quantity": "activation energy in the easiest direction less the perfect crystal's, in eV", "methods_and_checks": ["r²SCAN forms and saddles in the DFT code, from a learned potential's search, with the other methods as single points on those structures, scaled to their own lattices. They're at 0 K, with one defect in a small periodic cell. Each activation energy counts from the lowest state in its own cell, so a boundary that binds the mover can have a higher one than the crystal and still carry more. H, B, C, N and O were made to travel only as interstitials. This sort missed its lab check, of activation energies in metals. Differences between guests in one metal were off by 0.41 eV, or 148% of their measured size. Differences between metals' self-diffusion were off by 0.50 eV, or 54% of their measured size. Most guests' measurements are of the triple product, which includes segregation, and were compared with the route's top over the guest in the perfect crystal. The median of three of our higher-energy boundaries stood for a polycrystal. Each was taken in its easiest direction, though a real polycrystal needs the harder ones too."], "members": [{"member": "Al (fcc)", "r²SCAN": -0.93, "PBEsol": -1.11, "RPBE": -0.95}, {"member": "Cu (fcc)", "note": "For Ti in place of Cu, with one Cu vacancy, at the boundary: in this narrow cell it can travel through its periodic image, by a closed row of displaced atoms or by leaving a part of itself behind, which is no lone defect's route. Such forms, and the hops whose proposed paths do so, were set aside. For Ti as an interstitial, or on a site beside an interstitial Cu atom, at the boundary: in this narrow cell it can travel through its periodic image, by a closed row of displaced atoms or by leaving a part of itself behind, which is no lone defect's route. Such forms, and the hops whose proposed paths do so, were set aside. ", "r²SCAN": -0.6, "PBEsol": -0.65, "RPBE": -0.5}], "agreement": {"margin": 0.05, "all methods": {"on_each_member's_sign": {"agree": 2, "disagree": 0}, "on_each_pair's_order": {"agree": 1, "disagree": 0}}, "PBEsol against r²SCAN": {"on_each_member's_sign": {"agree": 2, "disagree": 0}, "on_each_pair's_order": {"agree": 1, "disagree": 0}, "mean_difference": -0.115, "mean_absolute_difference_as_percent_of_the_mean_size": 15.0, "mean_absolute_difference_in_changes_between_members_as_percent_of_their_mean_size": 39.4}, "RPBE against r²SCAN": {"on_each_member's_sign": {"agree": 2, "disagree": 0}, "on_each_pair's_order": {"agree": 1, "disagree": 0}, "mean_difference": 0.04, "mean_absolute_difference_as_percent_of_the_mean_size": 7.8, "mean_absolute_difference_in_changes_between_members_as_percent_of_their_mean_size": 36.4}}}, {"quantity": "activation energy of that mover's dilute flux in the easiest direction less the perfect crystal's, in eV (with the segregation energy counted)", "methods_and_checks": [{"for": ["Al (fcc)"], "about": "r²SCAN forms and saddles in the DFT code, from a learned potential's search, with the other methods as single points on those structures, scaled to their own lattices. They're at 0 K, with one defect in a small periodic cell. Each activation energy counts from the lowest state in its own cell, so a boundary that binds the mover can have a higher one than the crystal and still carry more. H, B, C, N and O were made to travel only as interstitials. This sort missed its lab check, of activation energies in metals. Differences between guests in one metal were off by 0.41 eV, or 148% of their measured size. Differences between metals' self-diffusion were off by 0.50 eV, or 54% of their measured size. Most guests' measurements are of the triple product, which includes segregation, and were compared with the route's top over the guest in the perfect crystal. The median of three of our higher-energy boundaries stood for a polycrystal. Each was taken in its easiest direction, though a real polycrystal needs the harder ones too. The perfect crystal's energy, from which a segregation energy counts, is corrected to a cell of 256 sites, by r²SCAN's change there, in every method. Ti in Al still feels its images in these cells. "}, {"for": ["Cu (fcc)"], "about": "r²SCAN forms and saddles in the DFT code, from a learned potential's search, with the other methods as single points on those structures, scaled to their own lattices. They're at 0 K, with one defect in a small periodic cell. Each activation energy counts from the lowest state in its own cell, so a boundary that binds the mover can have a higher one than the crystal and still carry more. H, B, C, N and O were made to travel only as interstitials. This sort missed its lab check, of activation energies in metals. Differences between guests in one metal were off by 0.41 eV, or 148% of their measured size. Differences between metals' self-diffusion were off by 0.50 eV, or 54% of their measured size. Most guests' measurements are of the triple product, which includes segregation, and were compared with the route's top over the guest in the perfect crystal. The median of three of our higher-energy boundaries stood for a polycrystal. Each was taken in its easiest direction, though a real polycrystal needs the harder ones too."}], "members": [{"member": "Al (fcc)", "r²SCAN": -1.01, "PBEsol": -1.15, "RPBE": -0.98}, {"member": "Cu (fcc)", "note": "For Ti in place of Cu, with one Cu vacancy, at the boundary: in this narrow cell it can travel through its periodic image, by a closed row of displaced atoms or by leaving a part of itself behind, which is no lone defect's route. Such forms, and the hops whose proposed paths do so, were set aside. For Ti as an interstitial, or on a site beside an interstitial Cu atom, at the boundary: in this narrow cell it can travel through its periodic image, by a closed row of displaced atoms or by leaving a part of itself behind, which is no lone defect's route. Such forms, and the hops whose proposed paths do so, were set aside. ", "r²SCAN": -0.96, "PBEsol": -1.01, "RPBE": -0.8}], "agreement": {"margin": 0.05, "all methods": {"on_each_member's_sign": {"agree": 2, "disagree": 0}, "on_each_pair's_order": {"agree": 0, "disagree": 0, "too_close_to_tell": 1}}, "PBEsol against r²SCAN": {"on_each_member's_sign": {"agree": 2, "disagree": 0}, "on_each_pair's_order": {"agree": 0, "disagree": 0, "too_close_to_tell": 1}, "mean_difference": -0.095, "mean_absolute_difference_as_percent_of_the_mean_size": 9.6, "mean_absolute_difference_in_changes_between_members_as_percent_of_their_mean_size": 180.0}, "RPBE against r²SCAN": {"on_each_member's_sign": {"agree": 2, "disagree": 0}, "on_each_pair's_order": {"agree": 0, "disagree": 0, "too_close_to_tell": 1}, "mean_difference": 0.095, "mean_absolute_difference_as_percent_of_the_mean_size": 9.6, "mean_absolute_difference_in_changes_between_members_as_percent_of_their_mean_size": 260.0}}}]}